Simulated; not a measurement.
{"formula": "LiLuF4", "space_group": "I4_1/a", "property": "relaxed structure and ground state", "method": {"name": "BLYP", "program": "dft", "in_general": "The crystal is relaxed with density functional theory in a plane-wave PAW code, using BLYP, a GGA functional, with spin. DFT starts from a learned potential's guess (PET-MAD or PET-OMat) where that lies near the starting structure, and from the starting structure too where the guess goes far. A few collinear magnetic orders are tried wherever a moment survives, and the relaxation keeps the starting symmetry unless such an order lowers it. All this is at 0 K, for perfectly ordered crystals, without zero-point energy, spin–orbit coupling, a Hubbard U or long-range dispersion forces."}, "structure": {"origin_choice": 2, "cell": {"a": 5.219, "c": 10.737}, "sites": [["Li", "4a", 0, 0.25, 0.125], ["Lu", "4b", 0, 0.25, 0.625], ["F", "16f", 0.1673, 0.0342, 0.7952]], "relaxed_in": "BLYP", "starting_structure": "a guess, made by putting other elements into another crystal's structure, and relaxing or resizing it with learned potentials", "before_relaxation": {"space_group": "I4_1/a", "origin_choice": 2, "cell": {"a": 5.132, "c": 10.507}, "sites": [["Li", "4a", 0, 0.25, 0.125], ["Lu", "4b", 0, 0.25, 0.625], ["F", "16f", 0.1673, 0.0328, 0.7937]]}}, "values": {"volume_Å3_per_atom": 12.18, "density_g_per_cm3": 5.86, "formation_energy_eV_per_atom": -3.84, "band_gap_eV": 7.39, "least_direct_gap_eV": 7.46, "magnetic_order": "none"}, "notes_on_the_results": {"notes": ["Relaxed LiLuF₄: space group I4_1/a, 12 atoms in the primitive cell, 12.18 Å³ per atom, 5.86 g/cm³", "Neighbours: Li has 4 F at 1.92 Å [LiF₄ tetrahedron, angles 101 to 127°]. Lu has 8 F (4 at 2.24 and 4 at 2.32 Å) [LuF₈ triangular dodecahedron]. F has 1 Li at 1.92 Å and 2 Lu at 2.24 and 2.32 Å. The shortest Li–Lu distance is 3.69 Å, Li–Li 3.74 Å and Lu–Lu 3.74 Å.", "Formation energy: −3.840 eV per atom, from bcc Li (space group Im-3m), hcp Lu (space group P6_3/mmc) and F₂ molecules.", "Magnetism: no moments survive from a start with parallel spins.", "Band gap (BLYP): 7.39 eV, indirect, from a point near k = (0.23, 0.2, 1) to Γ. The least direct gap is 7.46 eV, at Γ. Here k is in the reciprocal axes of the conventional cell."]}, "run_times": {"this_calculation": ["The learned potential PET-MAD, first guess at the structure, which DFT may not use (12 atoms): 15 s on 4 vCPUs (Intel Xeon).", "BLYP single point, 2 runs (12 atoms): 11 s (75 k-points, spin-polarised) and 13 s (245 k-points) on 4 vCPUs (Intel Xeon).", "BLYP relaxation (12 atoms, 75 k-points, 7 steps): 8 s on 4 vCPUs (AMD EPYC).", "BLYP single point with band energies, 3 runs (12 atoms, 75 k-points): from 8 s (bands at 15 k-points) to 25 s (bands at 81 k-points) on 4 vCPUs, summing to 43 s.", "Together these used 6.0 vCPU-minutes."]}}